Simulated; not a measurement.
{"reaction": "TiCpCl3 + CH3OH → Ti(CH3O)Cl3 + CpH", "what": "Protolysis in the gas: the CH3O of CH3OH takes the place of Cp on Ti, and that leaves with its H.", "abbreviations": {"CpH": "cyclopentadiene, C5H6", "Cp": "cyclopentadienyl, C5H5"}, "about": "One reaction of two uncharged molecules in the gas. The first is a precursor for atomic layer or chemical vapour deposition, a fragment of one or the product of its earlier exchanges, and the other a co-reactant, etchant, by-product or radical that it may meet. Such reactions run where doses overlap, and are only analogues of those on a surface. The reaction was listed by rule, so the same pair may react faster in another way, and its molecules may never have been made. Each is taken as a monomer, though some, such as BH3 and many of Al's, dimerise. Formulas show which atoms are joined, and no multiple bonds.", "method": {"program": "PySCF 2.15.1, in Gaussian basis sets with density fitting. Elements beyond Kr have scalar-relativistic core potentials, and lighter ones no relativity.", "search": "The learned potential OrbMol-v2 searched each molecule's shapes, conformers and spins. It sought the path from random guesses with the bonds half made, and by drawing the free molecules together, and followed each saddle down on both sides. Isomers of one complex are taken to interconvert freely.", "structures": "The lowest few forms of each molecule and the lowest path's saddles were relaxed in ωB97X-D3(BJ), in def2-TZVP with def2-SVP on C and H. So were that path's intermediates, and the reactants' complex and the deepest one where the potential binds them by over 34 kJ/mol, in one whole spin. That functional also gave the harmonic vibrations (by finite differences), the dipoles, the Mayer bond orders and the Hirshfeld charges, whose free atoms are spherical, spin-restricted Hartree–Fock ones.", "energies": "Single points on those structures in def2-TZVPD, with no counterpoise correction. ωB97M-V is the main method, and each molecule has the spin that is lowest in it. Open shells are unrestricted, and so is a singlet saddle, pair's complex or molecule with a partly filled d shell, where ωB97X-D3(BJ) finds that lower. Those states were tested for stability only in that functional, from which the others start. The d⁰ molecules of Cr, Ru and Os were tested too, unless a doubt says otherwise, but are taken as open shells only where all four functionals prefer that by 8 kJ/mol or more, since exact exchange favours it. Other singlet molecules are restricted and untested. r²SCAN has no exact exchange, and usually puts barriers too low. Spin–orbit coupling is left out, but for the levels of free O, OH and halogen atoms, which are from separate first-order PBE0 runs in our DFT code.", "CCSD(T)": "On restricted Hartree–Fock orbitals with a frozen core, in def2-TZVPP, plus MP2's change on going to def2-QZVPP. It isn't extrapolated to a complete basis. Transition metals' outer s and p shells, and the d shells of Ga to Br and In to I, are correlated in these valence bases with no counterpoise correction, which overbinds their saddles and complexes (by up to 26 kJ/mol, or 39%, in a few tests in MP2).", "thermal_terms": "Ideal gases at 1 bar, of rigid rotors with unscaled harmonic vibrations, each in one conformer. The entropy of modes under about 100 cm⁻¹ is damped by Grimme's formula. All the methods share these terms.", "rates": "Transition-state theory from the free reactants over each saddle, with Eckart's tunnelling. That is in series with their meeting, as hard spheres 5 Å across, and with the products' parting, by detailed balance with such a meeting (or for a single product, with its falling apart at kT/h). They're forward rates, in the limit of high pressure, with any complex in a steady state. An error of 10 kJ/mol changes one eightfold at 300 °C. The shared entropies' error can be tenfold too, and isn't in the spread."}, "known_errors": ["Against measurements on small molecules, ωB97M-V missed three of our five marks. Its reaction enthalpies are off by 7 kJ/mol on average (8%) in 27 cases with no transition metal, which passed, and by 20 (24%) in 14 with one, which missed. Its 16 rates of abstraction are off threefold on average, which passed. Its 12 other rates are off twentyfold, and their changes between like cases by 106%, which missed. The worst are its only two of transition metals: Ti(NMe2)4 with NH3 is ten million times too slow, for no known reason, and Fe(CO)4 with H2, which changes spin, 20,000 times too fast. Its 20 activation energies are off by 7 kJ/mol (42%), which missed. In that order CCSD(T), which lacks that Ti case, is off by 6%, 16%, elevenfold, eightfold and 21%. Four more cases have no calculated rate. Nearly all the rates are of silanes and germanes, and none is of Mo, W, Ru, Rh or Ir, nor of an exchange between centres, a silylation, an addition to an oxo or a transfer of O.", "In 47 random cases with a rate, most of them small, a separate search from other random starts gave one over ten times higher in 1 (2%), by 300,000 times, and over ten times lower in 2.", "DFT refines only the potential's lowest saddle for a stage, unless that fails. "], "molecules": {"TiCpCl3": {"spin": "singlet", "reacting_bonds": ["Ti–C 2.32 Å, order 0.43; summed over that group's 5 donor atoms, 2.13"], "dipole_D": 4.82, "symmetry_number": 1}, "CH3OH": {"spin": "singlet", "reacting_bonds": ["H–O 0.96 Å, order 0.98"], "dipole_D": 1.78, "symmetry_number": 1}, "Ti(CH3O)Cl3": {"spin": "singlet", "reacting_bonds": ["Ti–O 1.71 Å, order 1.16"], "dipole_D": 3.96, "symmetry_number": 3}, "CpH": {"spin": "singlet", "reacting_bonds": ["H–C 1.11 Å, order 0.92"], "dipole_D": 0.49, "symmetry_number": 2}}, "reaction_enthalpy_at_298_K_kJ_mol": {"ωB97M-V": 12.3, "PW6B95-D3(BJ)": 20.5, "PBE0-D3(BJ)": 14.8, "r²SCAN-D4": 0.6, "CCSD(T)": 18.9, "range": "19.9 kJ/mol, 148% of their mean size", "signs": "too near zero to tell"}, "of_which_zero_point_kJ_mol": -5.5, "reaction_entropy_at_298_K_J_mol_K": 15.9, "ωB97M-V_reaction_free_energy_at_1_bar_kJ_mol": {"100 °C": 7.0, "200 °C": 6.6, "300 °C": 6.3, "400 °C": 6.1}, "paths": [{"whole_spin": "singlet", "tries": 128, "path": "The lowest found. A lower one may exist.", "stages": [{"saddle_between": "the reactants' complex and the products' complex, by descents on the potential, whose saddle is like this one", "imaginary_mode_cm-1": "1262i", "enthalpy_over_the_free_reactants_at_298_K_kJ_mol": {"ωB97M-V": 105.3, "PW6B95-D3(BJ)": 108.0, "PBE0-D3(BJ)": 91.2, "r²SCAN-D4": 71.9, "range": "36.1 kJ/mol, 38% of their mean size", "signs": "agree"}, "of_which_zero_point_kJ_mol": -11.6, "entropy_at_298_K_J_mol_K": -176.9, "parting": ["Ti–C 2.45 Å, order 0.45; summed over that group's 5 donor atoms, 0.71", "H–O 1.23 Å, order 0.40"], "forming": ["Ti–O 1.90 Å, order 0.71", "H–C 1.40 Å, order 0.48"], "charge_on_the_first_reactants_atoms_e": -0.11, "structure_Å": "Ti 0.00 0.00 0.00; C -1.91 1.33 0.76; H -2.20 1.44 -0.29; C -1.18 2.28 1.49; H -0.63 3.13 1.08; C -1.18 1.86 2.85; H -0.80 2.45 3.69; C -2.10 0.74 2.96; H -2.34 0.21 3.88; C -2.52 0.40 1.70; H -3.16 -0.44 1.42; Cl 1.79 -1.27 -0.33; Cl 0.49 1.63 -1.37; Cl -1.46 -1.40 -0.86; C 1.01 -0.85 2.71; H 2.05 -1.08 2.42; H 0.98 -0.45 3.73; H 0.41 -1.77 2.65; O 0.49 0.14 1.82; H -0.17 0.99 2.42"}]}], "rates": {"°C": [100, 200, 300, 400], "log10_rate_constant_cm3_per_molecule_and_s": {"ωB97M-V": [-29.9, -26.9, -24.9, -23.4], "PW6B95-D3(BJ)": [-30.3, -27.2, -25.1, -23.6], "PBE0-D3(BJ)": [-28.0, -25.4, -23.6, -22.3], "r²SCAN-D4": [-25.3, -23.2, -21.8, -20.8], "range": [5.0, 4.0, 3.3, 2.8]}, "ωB97M-V_log10_chance_per_collision": [-20.6, -17.6, -15.6, -14.1], "ωB97M-V_limited_at_300_°C_by": "a saddle", "ωB97M-V_tunnelling_factor_at_the_highest_saddle": [3.3, 2.0, 1.6, 1.4]}, "doubts": ["Some of these results are doubtful; see the notes after them."], "notes_on_the_results": {"doubts": ["On the potential the singlet saddle's descent towards the reactants stops in a strained form, about 78 kJ/mol over them. The way between the two wasn't sought, so the barrier may be higher."]}, "run_times": ["search over shapes, conformers and spins, with the learned potential OrbMol-v2, 4 runs (6 to 14 atoms): 12 to 53 s each on 4 vCPUs (AMD EPYC).", "ωB97X-D3(BJ) relaxations and vibrations, and single points in four functionals, in PySCF, 2 runs (9 to 14 atoms): 262 to 940 s each on 8 vCPUs (AMD EPYC).", "ωB97X-D3(BJ) relaxations and vibrations, and single points in four functionals, in PySCF, 2 runs (6 to 11 atoms): 31 to 154 s each on 4 vCPUs (AMD EPYC).", "search for a reaction's path, with the learned potential OrbMol-v2, 2 runs (20 atoms): 747 to 813 s each on 16 vCPUs (AMD EPYC).", "ωB97X-D3(BJ) saddle search and vibrations, and single points in four functionals, in PySCF (20 atoms): 939 s on 16 vCPUs (AMD EPYC).", "CCSD(T) in a triple-zeta basis, and MP2 in that and a quadruple-zeta one, in PySCF (14 atoms): 2,905 s on 32 vCPUs (AMD EPYC).", "CCSD(T) in a triple-zeta basis, and MP2 in that and a quadruple-zeta one, in PySCF (6 atoms): 21 s on 4 vCPUs (AMD EPYC).", "CCSD(T) in a triple-zeta basis, and MP2 in that and a quadruple-zeta one, in PySCF (9 atoms): 741 s on 16 vCPUs (AMD EPYC).", "CCSD(T) in a triple-zeta basis, and MP2 in that and a quadruple-zeta one, in PySCF (11 atoms): 295 s on 8 vCPUs (AMD EPYC)."]}